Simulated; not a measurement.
{"title": "W dissolved in IrAl", "series": ["Guests in IrAl, on the Al site", "Guests in IrAl, on the Ir site", "W in intermetallic compounds, on a host atom's site"], "method": "Plane-wave PAW DFT in our DFT code, in a neutral periodic cell of the ideal crystal, of fixed size, at 0 K, with no zero-point energy or spin–orbit coupling. The learned potential PET-OMat-S 1.0 proposed starting structures, and gives none of the values. r²SCAN relaxed them with quicker settings: a 2×2×2 k-mesh, a smearing of 0.2 eV, coarser grids, larger cores for a host's late metals, and plane waves that fade out around 390 eV. r²SCAN's energies are single points at those structures, on a 5×5×5 mesh (interpolated from a coarser one) with that cutoff at 570 eV and a search for lower electronic and magnetic states, and are extrapolated from a smearing of 0.1 eV to none. PBEsol, RPBE and optB86b-vdW gave single points on the coarse mesh, with spin only where r²SCAN has moments and with those structures stretched to each one's own lattice, and take r²SCAN's correction for the mesh.", "definitions": "A solution energy is that of putting one guest atom in the crystal, and is positive where that costs energy. The guest comes from body-centred cubic W. A removed host atom joins its own pure element (face-centred cubic Ir; face-centred cubic Al), so energies for different sites aren't for one equilibrium. A relaxation volume is by how much the defect would swell a free crystal, from the cell's pressure. The strain energy is roughly what that swelling would take off the solution energy, and hasn't been taken off.", "known_errors": "These solution energies haven't been checked against measurements. In tests, a final mesh 1.6 times as dense moved 9 solution energies by 0.03 eV on average (0.9% of their size, and 0.06 eV at most). Cells of twice the size moved 15 solution energies by 0.05 eV on average (1.4% of their size, and 0.19 eV at most). VASP in our DFT code's place moved 9 solution energies by 0.01 eV on average (0.3% of their size, and 0.03 eV at most).", "doubts": ["Some of these results are doubtful; see the notes after them."], "host": {"name": "IrAl", "structure": "CsCl type", "space_group": "Pm-3m (221)", "r²SCAN lattice constants, Å": [2.994, 2.994, 2.994], "r²SCAN bulk modulus, GPa": 250, "supercell": "108 sites, at least 12.7 Å from their images", "formation energy, eV per atom": {"r²SCAN": -1.04, "PBEsol": -0.93, "RPBE": -0.92, "optB86b-vdW": -0.93}, "r²SCAN mean Bader charges, e": {"Ir": -2.33, "Al": 2.33}}, "sites": {"on the Ir site": {"solution energy, eV": {"against pure Ir": {"r²SCAN": 2.19, "PBEsol": 2.01, "RPBE": 2.01, "optB86b-vdW": 1.94}}, "agreement": "r²SCAN, PBEsol, RPBE and optB86b-vdW put it from 1.94 to 2.19 eV, a spread of 11% of r²SCAN's value.", "in r²SCAN": {"guest's nearest atoms' distances, Å": {"Al": [2.57, 2.57, 2.57, 2.57, 2.57, 2.57, 2.57, 2.57], "Ir": [3.05, 3.05, 3.05, 3.05, 3.05, 3.05]}, "guest's Bader charge, e": -2.25, "guest's Bader volume, Å³": 23.3, "guest's moment, μB": 0.0, "relaxation volume, Å³": 2.1, "those distances in the perfect crystal, Å": {"Al": [2.59, 2.59, 2.59, 2.59, 2.59, 2.59, 2.59, 2.59], "Ir": [2.99, 2.99, 2.99, 2.99, 2.99, 2.99]}, "guest's distance from the site, Å": 0.0, "largest move of a host atom, Å": 0.06, "strain energy of the fixed cell, eV": 0.0, "atoms around the guest (x y z from it, Å)": "Al -1.48 -1.48 1.48; Al 1.48 -1.48 -1.48; Al -1.48 -1.48 -1.48; Al -1.48 1.48 -1.48; Al 1.48 -1.48 1.48; Al -1.48 1.48 1.48; Al 1.48 1.48 -1.48; Al 1.48 1.48 1.48; Ir 0.00 0.00 -3.05; Ir 0.00 0.00 3.05; Ir 0.00 -3.05 0.00; Ir -3.05 0.00 0.00; Ir 3.05 0.00 0.00; Ir 0.00 3.05 0.00"}}, "on the Al site": {"solution energy, eV": {"against pure Al": {"r²SCAN": 4.4, "PBEsol": 4.06, "RPBE": 3.82, "optB86b-vdW": 3.98}}, "agreement": "r²SCAN, PBEsol, RPBE and optB86b-vdW put it from 3.82 to 4.40 eV, a spread of 13% of r²SCAN's value.", "in r²SCAN": {"guest's nearest atoms' distances, Å": {"Ir": [2.62, 2.62, 2.62, 2.62, 2.62, 2.62, 2.62, 2.62], "Al": [3.0, 3.0, 3.0, 3.01, 3.03, 3.03]}, "guest's Bader charge, e": 1.12, "guest's Bader volume, Å³": 12.3, "guest's moment, μB": 0.66, "relaxation volume, Å³": 7.3, "those distances in the perfect crystal, Å": {"Ir": [2.59, 2.59, 2.59, 2.59, 2.59, 2.59, 2.59, 2.59], "Al": [2.99, 2.99, 2.99, 2.99, 2.99, 2.99]}, "guest's distance from the site, Å": 0.0, "largest move of a host atom, Å": 0.04, "strain energy of the fixed cell, eV": 0.03, "atoms around the guest (x y z from it, Å)": "Ir -1.51 -1.52 -1.51; Ir -1.51 1.53 -1.51; Ir -1.51 1.52 1.51; Ir 1.51 -1.52 -1.51; Ir -1.51 -1.52 1.51; Ir 1.51 1.53 -1.51; Ir 1.51 -1.52 1.51; Ir 1.51 1.52 1.51; Al -3.00 0.00 0.00; Al 3.00 0.00 0.00; Al 0.00 0.00 -3.00; Al 0.00 0.00 3.01; Al 0.00 3.03 0.00; Al 0.00 -3.03 0.00"}}}, "notes_on_the_results": {"doubts": ["In r²SCAN this ideal crystal would gain by forming vacancies at any chemical potentials, so a real one probably differs from it, and nothing is given for an equilibrium.", "In r²SCAN the guest and a vacancy on the Ir sites still repel by 0.37 eV when 5.19 Å apart. If that comes from the cell's size, that site's solution, binding and activation energies are off by up to as much.", "In r²SCAN the guest and a vacancy on the Al sites still attract by 0.30 eV when 5.19 Å apart. If that comes from the cell's size, that site's solution, binding and activation energies are off by up to as much."]}, "run_times": ["r²SCAN relaxation of the perfect supercell, in our DFT code (108 atoms): 48 s on 16 vCPUs (AMD EPYC).", "r²SCAN single points at the full cutoff, on the fine mesh with a search for lower electronic states, and on the coarse mesh, in our DFT code, 3 runs (108 atoms): 36 to 58 s each on one H100.", "single points in PBEsol, RPBE, optB86b-vdW, in our DFT code, 3 runs (108 atoms): 10 to 34 s each on one H100.", "relaxations of a reference crystal or molecule in each functional, in our DFT code, 8 runs (1 to 2 atoms): 6 to 14 s each on 8 vCPUs (AMD EPYC).", "a search for single sites' forms with the learned potential PET-OMat-S 1.0, which only proposes structures, 2 runs (108 atoms): 35 to 57 s each on 4 vCPUs (Intel Xeon).", "r²SCAN relaxations of one site, in our DFT code, 2 runs (108 atoms): 118 to 286 s each on 8 vCPUs (AMD EPYC 9755)."]}